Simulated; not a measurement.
{"formula": "Ru3Al2Si3", "space_group": "P-1", "property": "elastic stiffness", "method": {"name": "r²SCAN, from the stresses under strains of about 1% with the atoms relaxed, at 0 K", "program": "dft", "known_error": "In our tests of r²SCAN on semiconductors and insulators without moments, the bulk modulus was typically 6% from the measured one (167 crystals), and the shear modulus 4%, mostly too high (57)."}, "notes": ["The constants are the independent ones, in Voigt's notation, with x along a and y in the plane of a and b.", "The first three moduli are a polycrystal's, as Hill's means of Reuss's and Voigt's bounds, and they give the sound speeds and the Debye temperature. The hydrostatic bulk modulus is a single crystal's, in the limit of zero pressure. The minimum conductivity is Cahill's estimate of what vibrations alone would carry in the same solid fully disordered, at high temperature, and isn't the crystal's.", "An elastically stable crystal can still have unstable vibrations.", "The remaining notes are on the crystal's structure and ground state.", "In an intermetallic compound, boride, carbide or silicide of a transition metal, the gap in r²SCAN can be too wide as well as too narrow."], "structure": {"cell": {"a": 4.756, "b": 6.635, "c": 7.817, "alpha": 102.7, "beta": 106.35, "gamma": 100.59}, "sites": [["Ru", "2i", 0.0399, 0.2886, 0.4217], ["Ru", "2i", 0.1372, 0.32, 0.0571], ["Ru", "2i", 0.3683, 0.0269, 0.2343], ["Al", "2i", 0.048, 0.643, 0.2681], ["Al", "2i", 0.4219, 0.6749, 0.0592], ["Si", "2i", 0.1891, 0.9771, 0.8884], ["Si", "2i", 0.2657, 0.0253, 0.5227], ["Si", "2i", 0.4589, 0.5848, 0.6484]], "relaxed_in": "r²SCAN", "starting_structure": "a guess, made by putting other elements into another crystal's structure, and relaxing or resizing it with learned potentials"}, "values": {"bulk_modulus_GPa": 198, "shear_modulus_GPa": 120, "young_modulus_GPa": 299, "poisson_ratio": 0.25, "elastically_stable": true, "elastic_constants_GPa": {"C11": 343, "C12": 127, "C13": 118, "C22": 337, "C23": 128, "C33": 360, "C44": 123, "C55": 128, "C66": 133, "C14": 5.9, "C15": -1.1, "C16": 9.1, "C24": 21.7, "C25": 2.9, "C26": -14.4, "C34": -2.2, "C35": 0.8, "C36": 10.6, "C45": -0.3, "C46": 7.5, "C56": 5.0}, "density_g_per_cm3": 6.58, "hydrostatic_bulk_modulus_GPa": 198, "bulk_modulus_bounds_GPa": [198, 199], "shear_modulus_bounds_GPa": [119, 121], "universal_anisotropy_index": 0.11, "bulk_over_shear_modulus": 1.66, "young_moduli_along_x_y_z_GPa": [279, 260, 293], "linear_compressibilities_along_x_y_z_per_TPa": [1.73, 1.73, 1.59], "longitudinal_sound_speed_km_per_s": 7.38, "transverse_sound_speed_km_per_s": 4.27, "mean_sound_speed_km_per_s": 4.74, "debye_temperature_K": 586, "minimum_lattice_thermal_conductivity_W_per_m_K": 1.5}, "ground_state": {"method": "r²SCAN", "program": "dft", "energy_above_hull_meV_per_atom": 0, "magnetic_order": "none"}, "run_times": {"this_property": ["r²SCAN relaxation in a fixed cell for the elastic constants, 12 runs (16 atoms, 936 k-points): from 3.6 min to 6.0 min (both of those: 6 steps) on 16 vCPUs (AMD EPYC), summing to 59 min."]}}